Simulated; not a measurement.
{"subject": "Segregation of In to the Σ5 (310)[001] symmetric tilt boundary of Ir (fcc)", "series": ["Guests at the Σ5 (310)[001] symmetric tilt boundary of Ir (fcc), in which the guest changes", "In at the grain boundaries of Ir (fcc), in which the boundary changes", "In at the Σ5 (310)[001] symmetric tilt boundary of fcc metals, in which the host changes"], "method": "Plane-wave PAW r²SCAN, at a cutoff of 570 eV, with no spin–orbit coupling, zero-point energy or entropy. The periodic cell has 176 sites and one guest for every 0.94 nm² of the boundary, 9.8 Å from its images. Its size is fixed, and its second boundary, whose atoms are held, is 13.8 Å away. The learned potential PET-MAD proposed forms at the boundary from 21 starts. r²SCAN relaxed 6 of those forms, mostly the likeliest to be lowest. The perfect crystal, in a cell of 108 sites, was searched likewise. The starts had the guest both on sites and in holes, and an atom that it replaces goes to the perfect crystal. A guest beside a vacancy wasn't tried, and a large one may lie lower there. Relaxations ran to 0.015 eV/Å, looser than the program's default, on 4 k-points with a Gaussian smearing of 0.25 eV. Each energy is a single point on 23 k-points, at a smearing of 0.15 eV, with a search for lower electronic states, extrapolated to no smearing. In those the program solves a few k-points and interpolates to the rest, which isn't its default, and the search's trials take a coarser mesh. The other cells' meshes are about as dense. The other methods are such single points on r²SCAN's lowest structures, scaled to their own volume of Ir: PBEsol (330 eV, lengths × 0.9959) and RPBE (330 eV, lengths × 1.011). Neighbours are an element's atoms up to 1.25 times as far as its nearest. A segregation energy is a form's energy less that of the guest's lowest form in the perfect crystal, so a negative one means that the boundary binds it. Whether the guest would dissolve or precipitate isn't tested.", "known_errors": "In our tests on 14 cases in metals, twice the area moved the lowest segregation energy by 0.04 eV on average (6% of the mean size, and at most 0.20 eV), and the change in the work of separation by 0.05 eV on average (5% of the mean size, and at most 0.39 eV). Harder searches on other potentials found a form over 0.05 eV lower, in the bulk or at the boundary, in none of 40 random cases, and on the faces in 1 of 40.", "lab_check": "This sort missed its lab check, of segregation energies in metals. Differences between guests' enthalpies in one metal were off by 0.43 eV, or 139% of their measured size. The median of three of our higher-energy boundaries stood for a polycrystal. Ours is the lowest site's energy at 0 K, while a measurement is made hot, and averages over many sites.", "clean_boundary": {"method": "r²SCAN", "crystal": "fcc", "sigma": 5, "disorientation_deg": 36.87, "energy_J_m2": 1.66, "excess_volume_A": 0.41, "work_of_separation_J_m2": 5.01, "roomiest_hole_radius_A": 2.13, "roomiest_hole_radius_in_the_bulk_A": 1.92, "repeat_in_coincidence_cells": 1, "found_by": "A search of 1,660 trials on interatomic potentials, ranked by the learned PET-MAD, varied the grains' slide, the boundary's number of atoms and its repeat, at the crystal's composition. r²SCAN relaxed the lowest candidates, and this is the lowest of those that ended soundly, or the simplest that ties with it."}, "in_the_perfect_crystal": [{"form": "in place of Ir", "r²SCAN": {"site_without_the_guest": {"neighbours": "12 Ir at a mean 2.72 Å", "Voronoi_volume_A3": 14.2}, "guest_to_neighbours_A": {"Ir": [2.77, 2.77, 2.77, 2.77, 2.77, 2.77, 2.77, 2.77, 2.77, 2.77, 2.77, 2.77]}, "guest_Voronoi_volume_A3": 15.0, "largest_move_of_the_host_A": 0.05, "guest_Bader_charge_e": 1.04}}], "at_the_boundary": [{"form": "in place of Ir, 1.1 Å from the plane (the roomiest site)", "such_places_per_nm2": 8.56, "r²SCAN": {"site_without_the_guest": {"neighbours": "10 Ir at a mean 2.75 Å", "Voronoi_volume_A3": 16.6}, "guest_off_that_site_A": 0.32, "guest_to_neighbours_A": {"Ir": [2.75, 2.75, 2.78, 2.78, 2.91, 2.91, 2.91, 2.94, 2.94, 3.04, 3.16, 3.41, 3.41]}, "guest_Voronoi_volume_A3": 17.9, "largest_move_of_the_host_A": 0.12, "guest_Bader_charge_e": 1.03, "segregation_energy_eV": -1.15}}, {"form": "in place of Ir, 0.6 Å from the plane", "such_places_per_nm2": 8.56, "r²SCAN": {"site_without_the_guest": {"neighbours": "9 Ir at a mean 2.68 Å", "Voronoi_volume_A3": 15.4}, "guest_to_neighbours_A": {"Ir": [2.55, 2.71, 2.72, 2.72, 2.79, 2.86, 2.86, 2.88, 2.88]}, "guest_Voronoi_volume_A3": 16.9, "largest_move_of_the_host_A": 0.11, "guest_Bader_charge_e": 0.87, "segregation_energy_eV": -0.51}}, {"form": "in place of Ir, 2.3 Å from the plane", "such_places_per_nm2": 8.56, "r²SCAN": {"site_without_the_guest": {"neighbours": "11 Ir at a mean 2.70 Å", "Voronoi_volume_A3": 14.8}, "guest_to_neighbours_A": {"Ir": [2.65, 2.65, 2.74, 2.74, 2.78, 2.78, 2.81, 2.84, 2.88, 2.88, 2.89]}, "guest_Voronoi_volume_A3": 16.0, "largest_move_of_the_host_A": 0.16, "guest_Bader_charge_e": 1.04, "segregation_energy_eV": -0.29}}, {"form": "in place of Ir, 1.8 Å from the plane", "such_places_per_nm2": 8.56, "r²SCAN": {"site_without_the_guest": {"neighbours": "10 Ir at a mean 2.67 Å", "Voronoi_volume_A3": 14.9}, "guest_to_neighbours_A": {"Ir": [2.54, 2.65, 2.73, 2.74, 2.76, 2.77, 2.78, 2.78, 2.84, 2.84]}, "guest_Voronoi_volume_A3": 16.1, "largest_move_of_the_host_A": 0.1, "guest_Bader_charge_e": 0.96, "segregation_energy_eV": -0.25}}, {"form": "in place of Ir, 3.5 Å from the plane (the tightest site)", "such_places_per_nm2": 8.56, "r²SCAN": {"site_without_the_guest": {"neighbours": "12 Ir at a mean 2.71 Å", "Voronoi_volume_A3": 14.1}, "guest_to_neighbours_A": {"Ir": [2.71, 2.71, 2.75, 2.75, 2.78, 2.78, 2.79, 2.79, 2.81, 2.81, 2.82, 2.84]}, "guest_Voronoi_volume_A3": 15.1, "largest_move_of_the_host_A": 0.16, "guest_Bader_charge_e": 1.07, "segregation_energy_eV": -0.11}}, {"form": "in place of Ir, 2.9 Å from the plane", "such_places_per_nm2": 8.56, "r²SCAN": {"site_without_the_guest": {"neighbours": "12 Ir at a mean 2.71 Å", "Voronoi_volume_A3": 14.2}, "guest_to_neighbours_A": {"Ir": [2.72, 2.73, 2.75, 2.76, 2.77, 2.77, 2.78, 2.78, 2.78, 2.79, 2.8, 2.81]}, "guest_Voronoi_volume_A3": 15.0, "largest_move_of_the_host_A": 0.09, "guest_Bader_charge_e": 1.02, "segregation_energy_eV": 0.05}}], "lowest_form": {"segregation_energy_eV": {"r²SCAN": -1.15, "PBEsol": -1.24, "RPBE": -1.17}, "agreement": "The methods agree on the sign. In r²SCAN, PBEsol and RPBE the boundary binds the guest. They span 0.09 eV, or 7% of the largest."}, "cohesion": {"method": "The cell is parted at the weakest cut that was found for the clean boundary (others may be as weak) by 13 Å of vacuum, with a dipole correction, and relaxed. The change in the work of separation is the guest's energy on the faces less that in its lowest form at the boundary (Rice and Wang's measure), so a positive one strengthens it and a negative one embrittles it. This is ideal brittle parting, with no plasticity, and it matters only as far as the guest gathers there. r²SCAN relaxed 4 of the potential's forms on the faces. Some places that would also draw an added Ir atom out of the perfect crystal aren't counted for an added guest.", "lab_check": "This sort passed its lab check, of the sign of a guest's effect on cohesion in metals. Most of those measurements are loose, and the size of the change is unchecked.", "with_the_guest_in_its_lowest_form_on_or_just_under_either_face": {"form": "in place of Ir, 0.4 Å beyond the outermost plane of a face", "r²SCAN": {"site_without_the_guest": {"neighbours": "6 Ir at a mean 2.62 Å"}, "guest_off_that_site_A": 0.4, "guest_to_neighbours_A": {"Ir": [2.84, 2.84, 2.84, 2.84, 2.84, 2.94]}, "largest_move_of_the_host_A": 0.04, "guest_Bader_charge_e": 0.66, "change_in_work_function_eV": -0.17, "segregation_energy_eV": -2.69}, "change_in_work_of_separation_eV_per_guest": {"r²SCAN": -1.54, "PBEsol": -1.65, "RPBE": -1.45}, "at_this_coverage": {"r²SCAN": {"J_m2": -0.26, "percent_of_the_clean_work": -5.3}}, "agreement": "The methods agree on the sign. In r²SCAN, PBEsol and RPBE it lowers the work of separation of the boundary. They span 0.20 eV, or 12% of the largest."}, "with_the_guest_left_where_that_cut_finds_it": {"form": "in place of Ir, 0.1 Å beyond the outermost plane of a face", "r²SCAN": {"site_without_the_guest": {"neighbours": "8 Ir at a mean 2.67 Å"}, "guest_off_that_site_A": 0.74, "guest_to_neighbours_A": {"Ir": [2.79, 2.8, 2.81, 2.81, 3.14, 3.18, 3.18, 3.24]}, "largest_move_of_the_host_A": 0.06, "guest_Bader_charge_e": 0.69, "change_in_work_function_eV": -0.17, "segregation_energy_eV": -2.1}, "change_in_work_of_separation_eV_per_guest": {"r²SCAN": -0.95, "PBEsol": -0.97, "RPBE": -0.89}, "at_this_coverage": {"r²SCAN": {"J_m2": -0.16, "percent_of_the_clean_work": -3.2}}, "agreement": "The methods agree on the sign. In r²SCAN, PBEsol and RPBE it lowers the work of this parting, which isn't the easiest. They span 0.08 eV, or 8% of the largest."}}, "structure": {"about": "The lowest form at the boundary, relaxed in r²SCAN, in Å, from the guest outwards. The boundary is normal to z.", "cell": [[7.69, 6.079, 0.0], [-7.69, 6.079, 0.0], [0.0, 0.0, 27.56]], "atoms": "In 0.00 0.00 0.00; Ir -2.00 1.27 1.39; Ir 2.01 1.27 1.39; Ir -1.97 -1.95 0.19; Ir 1.97 -1.95 0.19; Ir 0.00 -2.44 -1.59; Ir 1.97 1.87 -1.04; Ir -1.97 1.87 -1.04; Ir 1.92 -0.59 -2.14; Ir -1.93 -0.59 -2.14; Ir 0.00 1.28 -2.75; Ir 0.00 0.74 3.07; Ir 1.93 -1.12 2.58; Ir -1.93 -1.11 2.58; Ir 0.00 -2.93 1.88; Ir 0.00 3.16 1.88; Ir 3.84 0.05 -0.31; Ir -3.84 0.05 -0.32; Ir 0.00 3.69 -1.53; Ir 0.00 -1.17 -3.96; Ir -1.93 4.20 0.20; Ir 1.93 4.20 0.20; Ir 0.00 -1.70 4.32; Ir 1.92 -4.24 -1.06; Ir -1.92 -4.24 -1.06; Ir 3.84 -2.37 -1.56; Ir -3.85 -2.37 -1.56; Ir 1.92 2.53 3.72; Ir -1.92 2.53 3.72; Ir -3.85 1.27 -2.78; Ir 3.85 1.27 -2.78; Ir -1.92 -2.99 -3.42; Ir 1.92 -2.99 -3.42; Ir -1.91 3.08 -3.42; Ir 1.91 3.08 -3.42; Ir 1.91 0.66 -4.58; Ir -1.91 0.66 -4.58; Ir -3.86 0.73 3.12; Ir 3.86 0.73 3.12; Ir -3.83 -2.92 1.92; Ir 3.83 -2.92 1.92; Ir -1.91 0.11 4.96; Ir 1.92 0.11 4.96; Ir -1.92 -3.55 3.71; Ir 1.92 -3.55 3.71; Ir 0.00 -4.83 -2.78; Ir -3.85 -1.18 -3.99; Ir 3.85 -1.18 -3.99; Ir 0.00 2.48 -5.22; Ir 0.00 1.92 5.55; Ir -3.84 -1.70 4.33; Ir 3.84 -1.70 4.33; Ir 0.00 -6.03 -0.31; Ir -5.77 1.22 1.37; Ir 5.77 1.22 1.37; Ir 0.00 4.37 4.33; Ir -5.77 -0.60 -2.14; Ir 5.77 -0.59 -2.14; Ir 0.00 -5.35 3.10; Ir 0.00 4.90 -3.98; Ir 0.00 -3.61 -5.20; Ir -1.92 -1.76 -5.83; Ir 1.92 -1.76 -5.83; Ir 0.00 0.03 -6.40; Ir 5.77 -1.12 2.60; Ir -5.77 -1.12 2.60; Ir 0.00 -0.52 6.76; Ir -1.92 -2.33 6.14; Ir 1.92 -2.33 6.14; Ir -3.84 2.47 -5.21; Ir 3.84 2.47 -5.21; Ir 0.00 -4.16 5.54; Ir -3.85 1.92 5.55; Ir 3.85 1.92 5.55; Ir 5.77 0.65 -4.60; Ir -5.77 0.65 -4.60; Ir -1.92 3.75 6.15; Ir 1.93 3.75 6.15; Ir -3.84 0.04 -6.40; Ir 3.84 0.04 -6.40; Ir -1.93 4.32 -5.83; Ir 1.93 4.32 -5.83; Ir -1.92 1.88 -7.03; Ir 1.92 1.88 -7.03; Ir -5.77 0.11 4.98; Ir 5.77 0.11 4.98; Ir -1.92 1.32 7.39; Ir 1.92 1.32 7.39; Ir -3.84 -0.52 6.77; Ir 3.84 -0.52 6.77; Ir 0.00 -2.38 -7.64; Ir -1.92 -4.20 -7.03; Ir 1.93 -4.20 -7.03; Ir 0.00 3.69 -7.64; Ir -1.92 -0.55 -8.25; Ir 1.92 -0.55 -8.25; Ir 0.00 -2.96 7.96; Ir 0.00 3.12 7.96; Ir 0.00 5.56 6.77; Ir 0.00 -6.05 -6.40; Ir -1.92 -1.13 8.59; Ir 1.92 -1.13 8.59; Ir -3.84 -2.38 -7.65; Ir 3.85 -2.38 -7.65; Ir 0.00 1.27 -8.82; Ir 0.00 0.69 9.21; Ir -3.84 -2.96 7.96; Ir 3.85 -2.96 7.96; Ir -5.77 1.32 7.39; Ir 5.77 1.32 7.39; Ir -3.84 1.26 -8.82; Ir 3.85 1.26 -8.82; Ir -3.84 0.69 9.21; Ir 3.85 0.69 9.21; Ir 0.00 -4.81 -8.82; Ir -5.77 -0.55 -8.25; Ir 5.77 -0.55 -8.25; Ir -1.92 -3.00 -9.46; Ir 1.92 -3.00 -9.46; Ir -1.92 3.08 -9.46; Ir 1.93 3.08 -9.46; Ir 0.00 -1.14 -10.09; Ir -1.92 2.52 9.81; Ir 1.93 2.52 9.81; Ir -5.76 -1.12 8.59; Ir 5.77 -1.12 8.59; Ir 0.00 -1.75 10.38; Ir -1.92 -3.56 9.81; Ir 1.93 -3.56 9.81; Ir 0.00 -5.39 9.21; Ir -3.84 -1.14 -10.09; Ir 3.85 -1.14 -10.09; Ir -1.92 0.65 -10.69; Ir 1.93 0.65 -10.69; Ir -1.92 0.06 11.02; Ir 1.92 0.06 11.02; Ir -3.84 -1.75 10.38; Ir 3.85 -1.75 10.38; Ir 0.00 4.93 -10.08; Ir 0.00 4.33 10.38; Ir 0.00 2.51 -11.19; Ir 0.00 -3.57 -11.19; Ir 0.00 1.91 11.65; Ir -3.84 2.51 -11.19; Ir 3.85 2.51 -11.19; Ir -5.76 0.65 -10.69; Ir 5.77 0.65 -10.69; Ir -1.92 -1.77 -11.91; Ir 1.93 -1.77 -11.91; Ir 0.00 -4.17 11.65; Ir 0.00 0.17 -12.41; Ir -3.84 1.91 11.65; Ir 3.85 1.91 11.65; Ir -5.77 0.06 11.03; Ir 5.77 0.06 11.03; Ir -1.92 -2.38 12.25; Ir 1.93 -2.38 12.25; Ir 0.00 -0.53 12.75; Ir -1.92 4.31 -11.91; Ir 1.93 4.31 -11.91; Ir -1.92 3.70 12.25; Ir 1.93 3.70 12.25; Ir -3.84 0.17 -12.41; Ir 3.85 0.17 -12.41; Ir -3.84 -0.53 12.75; Ir 3.85 -0.53 12.75; Ir -1.92 1.27 13.47; Ir 1.93 1.27 13.47; Ir 0.00 -5.91 -12.41; Ir 0.00 -2.87 -13.59; Ir 0.00 5.54 12.75; Ir 0.00 3.21 -13.59; Ir -3.84 -2.87 -13.59; Ir 3.85 -2.87 -13.59; Ir -5.76 1.27 13.47; Ir 5.77 1.27 13.47"}, "run_times": ["relaxations with the learned potential PET-MAD, which propose the guest's sites, 3 runs (108 to 176 atoms): 137 to 399 s each on 16 vCPUs (AMD EPYC, Intel Xeon).", "r²SCAN relaxation, 4 runs (108 to 109 atoms): 135 to 1,307 s each on 8 vCPUs (AMD EPYC, Intel Xeon).", "r²SCAN single point, with a search for lower electronic states, in the DFT code, 2 runs (108 atoms): 302 to 592 s each on 16 vCPUs (AMD EPYC, AMD EPYC 9755).", "PBEsol stresses of the perfect crystal, for its lattice, in the DFT code (1 atoms): 5 s on 16 vCPUs (AMD EPYC).", "PBEsol single point, with a search for lower electronic states, in the DFT code, 2 runs (108 atoms): 139 to 244 s each on 8 vCPUs (AMD EPYC, AMD EPYC 9755).", "RPBE stresses of the perfect crystal, for its lattice, in the DFT code (1 atoms): 5 s on 16 vCPUs (AMD EPYC).", "RPBE single point, with a search for lower electronic states, in the DFT code, 2 runs (108 atoms): 145 to 194 s each on 8 vCPUs (AMD EPYC, AMD EPYC 9755).", "r²SCAN relaxation, 7 runs (176 to 177 atoms): 16 to 39 s each on one H100.", "r²SCAN relaxation, 7 runs (176 atoms): 246 to 607 s each on 16 vCPUs (AMD EPYC, Intel Xeon).", "r²SCAN single point, with a search for lower electronic states, in the DFT code, 2 runs (176 atoms): 64 to 105 s each on one H200.", "r²SCAN single point, with a search for lower electronic states, in the DFT code, 8 runs (176 atoms): 64 to 124 s each on one H100.", "PBEsol single point, with a search for lower electronic states, in the DFT code, 3 runs (176 atoms): 26 to 39 s each on one H100.", "PBEsol single point, with a search for lower electronic states, in the DFT code (176 atoms): 29 s on one H200.", "RPBE single point, with a search for lower electronic states, in the DFT code, 3 runs (176 atoms): 28 to 40 s each on one H100.", "RPBE single point, with a search for lower electronic states, in the DFT code (176 atoms): 31 s on one H200.", "r²SCAN relaxation (176 atoms): 18 s on one H200.", "PBEsol single point, with a search for lower electronic states, in the DFT code (176 atoms): 856 s on 16 vCPUs (AMD EPYC).", "RPBE single point, with a search for lower electronic states, in the DFT code (176 atoms): 926 s on 16 vCPUs (AMD EPYC)."]}